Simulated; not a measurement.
{"title": "Diffusion of He through Pt, as an interstitial", "series": ["He in elemental metals, between the sites", "Light impurities in Pt, between the sites"], "method": "Plane-wave PAW DFT in VASP 6.6.1, in a neutral periodic cell of the ideal crystal, of fixed size, with no spin–orbit coupling. The supercells have no spin, though PBEsol tested the guest's main structures for a moment. The learned potentials PET-MAD-S 1.6 and PET-OMAD-S 1.0 proposed structures and shaped the optimiser's steps, and give none of the values. r²SCAN relaxed them with quicker settings: a coarse 2×2×2 k-mesh, a smearing of 0.2 eV, a cutoff of 400 eV, and softer PAW datasets, some with fewer semicore shells. Those also gave the guest's force constants, by central differences with the host held still. Its final energies are single points at 500 eV, with the recommended or harder datasets, on a 5×5×5 mesh in the coarse mesh's density (Harris's energy), extrapolated from a smearing of 0.1 eV to none. For those each structure was given any symmetry that it had within 0.1 Å, and stretched to those datasets' lattice, which was relaxed at 800 eV. r²SCAN+rVV10, PBEsol and RPBE gave single points at those structures on the coarse mesh, stretched to each one's own lattice (for r²SCAN+rVV10 only to first order, by the pressure), and take r²SCAN's correction for the mesh and its force constants. Each relaxed its own gases and elements.", "search": "Between them the potentials found 8 forms and tried 59 paths. r²SCAN's runs on those that could matter numbered 13 for single points, 5 for relaxations and 4 for searches for saddles. Each new saddle that converged was followed down to its ends. Twenty random cases were searched again, harder and from another seed but with the same potentials. They gave no path that was over 0.02 eV (1%) lower. The guest may push out a host atom that stays near, but the crystal has no other defect. In a real film, grain boundaries are often much faster than the lattice.", "definitions": "A migration barrier is the highest saddle of the lowest path found on which the guest can travel without end in those directions, over its lowest form. Directions are on the conventional cell's three axes. The diffusivity is a lone interstitial's, from harmonic transition-state theory for each hop found, summed over the crystal's network of them. It counts only the guest's own vibrations, and leaves out the host's, tunnelling, recrossing, expansion, melting and changes of phase. The theory fails where a barrier is under a few kT, and an error of 0.1 eV is 0.75 decades at 400 °C. The activation energy and D₀ are those of the tangent to ln D against 1/kT. The permeability is the interstitials' steady flux times a film's thickness, with 1 bar of each named gas on one side and no guest on the other. It assumes a dilute solution, surfaces in equilibrium with the gases, and that no compound of the guest forms, so under a reactive gas it's only a coefficient, to be scaled down to the guest's real activity. A relaxation volume is the defect's swelling of the crystal at a fixed shape: the rise in the cell's pressure times its volume, over the bulk modulus for an even scaling of the perfect crystal. A free crystal's can differ much where the crystal is anisotropic or its atoms shift under pressure, and a small one even in sign. The strain energy is roughly what the even swelling would release, and hasn't been taken off.", "known_errors": "We found no sound measurement for this sort of guest and host, so these values are unchecked. In tests, a still finer mesh moved barriers by up to 0.04 eV (3%) in eight cases, harder datasets at 600 eV by up to 0.01 eV (1%) in six, and a self-consistent density by as much in five. The fine mesh's own correction can be 0.2 eV (about 10%), so the path that the coarse one chose may not be quite the lowest. The cell's size wasn't tested. Relaxation volumes come from the coarse mesh, and were up to 12% off for five interstitials, and probably about 20% for copper's vacancy, though one doubtful test gave 50%. A hop that seemed to lie well under the highest had only one single point, which can miss its top.", "doubts": ["In tests with spin in another program, r²SCAN gave this crystal moments, alone or around a vacancy, which are probably an error of that functional. These runs leave them out.", "Some of these results are doubtful; see the notes after them."], "host": {"name": "Pt", "structure": "face-centred cubic", "space_group": "Fm-3m (225)", "r²SCAN lattice constants, Å": [3.944, 3.944, 3.944], "r²SCAN bulk modulus, under a uniform stretch with no relaxation, GPa": 271, "supercell": "108 sites, about 12 Å or more from their images"}, "traps": "In r²SCAN, a vacancy binds this guest by 3.78 eV. With vacancies in equilibrium, r²SCAN has only about 10^-23 of the guests as interstitials at 400 °C. So a measured diffusivity would be that much lower, unless the guest moves faster with vacancies, which wasn't calculated. Such traps lower the effective diffusivity, but not the steady permeation by interstitials.", "values": {"migration barrier in all three dimensions, eV": {"static": {"r²SCAN": 0.02, "r²SCAN+rVV10": 0.02, "PBEsol": 0.02, "RPBE": 0.01}, "with zero-point energies": {"r²SCAN": -0.01, "r²SCAN+rVV10": -0.01, "PBEsol": -0.01, "RPBE": -0.02}}, "agreement": "r²SCAN, r²SCAN+rVV10, PBEsol and RPBE put the lowest static barrier from 0.01 to 0.02 eV.", "diffusivity": {"log₁₀ D, with D in m²/s": {"100 °C": {"r²SCAN": -7.0, "r²SCAN+rVV10": -6.9, "PBEsol": -7.0, "RPBE": -6.8}, "400 °C": {"r²SCAN": -6.9, "r²SCAN+rVV10": -6.9, "PBEsol": -6.9, "RPBE": -6.9}, "800 °C": {"r²SCAN": -6.9, "r²SCAN+rVV10": -6.9, "PBEsol": -6.9, "RPBE": -6.9}}, "activation energy at 400 °C, eV": {"r²SCAN": 0.01, "r²SCAN+rVV10": 0.01, "PBEsol": 0.01, "RPBE": 0.0}, "log₁₀ D₀ at 400 °C, with D₀ in m²/s": {"r²SCAN": -6.9, "r²SCAN+rVV10": -6.9, "PBEsol": -6.9, "RPBE": -6.9}}, "log₁₀ of the permeability, in atoms m⁻¹ s⁻¹": {"under He": {"100 °C": {"r²SCAN": -51.9, "r²SCAN+rVV10": -52.9, "PBEsol": -53.3, "RPBE": -51.7}, "400 °C": {"r²SCAN": -21.4, "r²SCAN+rVV10": -22.0, "PBEsol": -22.2, "RPBE": -21.3}, "800 °C": {"r²SCAN": -7.3, "r²SCAN+rVV10": -7.6, "PBEsol": -7.8, "RPBE": -7.2}}}}, "the lowest form, in r²SCAN": {"form": "The guest lies 1.4 Å from the nearest site, which is one of Pt.", "guest's nearest atoms' distances, Å": {"Pt": [1.8, 1.8]}, "guest's Bader charge, e": -0.06, "guest's Bader volume, Å³": 3.3, "quanta of the guest's vibrations, meV": [44, 65, 112], "relaxation volume, Å³": 10.4, "strain energy of the fixed cell, eV": 0.06, "atoms around the guest (x y z from it, Å)": "Pt 1.39 -1.14 0.00; Pt -1.14 1.39 0.00; Pt -0.88 -0.88 -2.06; Pt -0.88 -0.88 2.06; Pt 1.09 1.09 -2.01; Pt 1.09 1.09 2.01; Pt -0.84 -2.81 0.00; Pt -2.81 -0.84 0.00; Pt 3.04 1.07 0.00; Pt 1.07 3.04 0.00"}, "the highest saddle for travel in all three dimensions, in r²SCAN": {"on a hop in which": "the guest moves 1.24 Å", "form": "The guest lies 1.53 Å from the nearest site, which is one of Pt.", "guest's nearest atoms' distances, Å": {"Pt": [1.88, 1.88, 2.26, 2.26]}, "guest's Bader charge, e": -0.07, "guest's Bader volume, Å³": 3.3, "quanta of the guest's vibrations across the path, meV": [63, 93], "relaxation volume, Å³": 10.0, "strain energy of the fixed cell, eV": 0.05, "atoms around the guest (x y z from it, Å)": "Pt 1.73 -0.74 0.00; Pt -0.74 1.73 0.00; Pt -0.58 -0.58 -2.10; Pt -0.58 -0.58 2.10; Pt -0.53 -2.52 0.00; Pt -2.52 -0.53 0.00; Pt 1.38 1.38 -1.94; Pt 1.38 1.38 1.94"}, "path": {"about": "These hops can be repeated without end, with any steps between forms that differ by under 0.35 Å, which are taken to have no barrier and aren't listed. Energies here are r²SCAN's with the quicker settings, which can be 0.1 eV or more off, over form A, which is the lowest. A form with no energy wasn't fully relaxed in DFT, and its shape may be a learned potential's.", "forms": {"A": {"energy, eV": 0.0, "form": "The guest lies 1.4 Å from the nearest site, which is one of Pt.", "guest's nearest atoms' distances, Å": {"Pt": [1.8, 1.8]}}, "B": {"energy, eV": -0.05, "form": "The guest lies 1.97 Å from the nearest site, which is one of Pt.", "guest's nearest atoms' distances, Å": {"Pt": [2.15, 2.15, 2.15, 2.15, 2.15, 2.15]}}}, "hops": [{"from": "B", "to": "A", "in which": "the guest moves 1.24 Å", "top, eV": 0.02}, {"from": "A", "to": "B", "in which": "the guest moves 1.24 Å", "top, eV": 0.02}]}, "notes_on_the_results": {"doubts": ["In at least one method the saddle hardly lies above the resting form, or lies below it, so that method's barrier is too small to resolve at these structures.", "With zero-point energies the barrier is under 2 kT at 400 °C, so the diffusivities are only rough."]}, "run_times": ["a perfect crystal, relaxed in r²SCAN in VASP, 3 runs (1 atoms): 50 to 105 s each on 32 vCPUs (AMD EPYC).", "a perfect crystal, relaxed in PBEsol in VASP, 2 runs (1 atoms): 38 to 56 s each on 32 vCPUs (AMD EPYC).", "a perfect crystal, relaxed in RPBE in VASP, 2 runs (1 atoms): 44 to 72 s each on 32 vCPUs (AMD EPYC).", "a perfect crystal, relaxed in r²SCAN+rVV10 in VASP, 2 runs (1 atoms): 81 to 87 s each on 32 vCPUs (AMD EPYC).", "a reference gas, relaxed in r²SCAN in VASP, with its vibrations (1 atoms): 48 s on 16 vCPUs (AMD EPYC).", "a reference gas, relaxed in PBEsol in VASP, with its vibrations (1 atoms): 33 s on 16 vCPUs (AMD EPYC).", "a reference gas, relaxed in RPBE in VASP, with its vibrations (1 atoms): 43 s on 16 vCPUs (AMD EPYC).", "a reference gas, relaxed in r²SCAN+rVV10 in VASP, with its vibrations (1 atoms): 65 s on 16 vCPUs (AMD EPYC).", "single points in r²SCAN and r²SCAN+rVV10 in VASP, with Bader charges by critic2, and r²SCAN's levels on the fine mesh, 5 runs (108 to 109 atoms): 2,235 to 6,250 s each on 32 vCPUs (AMD EPYC, Intel Xeon).", "a PBEsol single point in VASP, on the coarse mesh, 5 runs (108 to 109 atoms): 787 to 828 s each on 16 vCPUs (AMD EPYC, Intel Xeon).", "a RPBE single point in VASP, on the coarse mesh, 5 runs (108 to 109 atoms): 755 to 917 s each on 16 vCPUs (AMD EPYC, Intel Xeon).", "a search for forms and paths with the learned potential PET-MAD-S 1.6, which only proposes structures (109 atoms): 1,484 s on 8 vCPUs (AMD EPYC).", "a search for forms and paths with the learned potential PET-OMAD-S 1.0, which only proposes structures (109 atoms): 395 s on 8 vCPUs (AMD EPYC).", "the choice of the next runs, with any further paths from the learned potential PET-MAD-S 1.6, 6 runs: 2 to 48 s each on 4 vCPUs (AMD EPYC, Intel Xeon).", "a r²SCAN single point in VASP, to screen a proposed structure, 13 runs (109 atoms): 656 to 1,878 s each on 16 vCPUs (AMD EPYC, Intel Xeon).", "a r²SCAN relaxation in VASP, with the guest's force constants, 5 runs (109 atoms): 2,821 to 5,589 s each on 32 vCPUs (AMD EPYC, Intel Xeon).", "a r²SCAN search for a saddle in VASP, with the guest's force constants and a descent to its ends, 4 runs (109 atoms): 1,267 to 6,329 s each on 32 vCPUs (AMD EPYC, Intel Xeon).", "PBEsol single points in VASP, with and without spin, 2 runs (109 atoms): 1,798 to 1,947 s each on 16 vCPUs (AMD EPYC)."]}